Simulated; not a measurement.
{"material": "Fm-3m ThN(110) on Ia-3 In₂O₃(110)", "family": "metals on semiconductors and insulators", "design": {"substrate": "In2O3", "film": "ThN", "fit": 1}, "method": "One abrupt interface between two stoichiometric slabs in vacuum, at 0 K, with the film strained to the substrate. Indices are on the axes of each space group's standard setting. Each crystal was relaxed beforehand in r²SCAN+rVV10 in VASP. The learned potential PET-MAD ranked its faces and endings, and with D3 chose the arrangement, and but for magnetic metals and some other magnets set the film's thinning and inner displacements and each slab's far face, which DFT holds as they are. r²SCAN+rVV10 in our DFT code (PAW, 480 eV, dipole correction) relaxed up to 6 Å on each side of the interface, and the same atoms of each slab alone, for up to three pairs of endings. The values are those of the pair with the highest work of separation less the cost of its two cuts, which is the potential's less what the bare slabs gain in DFT. Band edges are those of the unstrained bulk crystals in HSE06, plus any spin–orbit shift from r²SCAN in VASP, lined up by the atoms' potentials in each slab's middle, and followed to the interface along any field there.", "check_against_measurements": {"summary": "The barriers were compared with published measurements on 249 pairs, whatever face was measured and with a pair's two barriers related by its measured gap, and were 0.45 eV off for electrons and 0.53 for holes (root mean square), with the largest misses on wide gaps. Their differences between two substrates under one metal beat predicting none, though for electrons only narrowly without the gaps of over 5 eV, but those between two metals on one substrate didn't: they were 0.44 eV off against 0.38, though 70% of those measured at 0.2 eV or more had the right sign. The works were compared with those of 62 pairs, mostly from liquid drops on ceramics or glass and then raised by 28% (the median by which the solid metals' calculated surface energies exceed their liquids' measured surface tensions), and were 0.76 J/m² too high on average, most of all on nitrides, SiC and diamond, and their differences were worse than predicting none (1.04 against 0.54 J/m²). The dipole is unchecked. Where two metals' barriers were calculated to differ by 0.65 eV or more, the measured difference was typically a third of that, so a ranking of metals is the calculation's, and may not hold in real contacts. The 25 electron barriers that were calculated at 0.6 eV or less, with 1.5 eV or more for holes, were 0.5 eV too low on average. About a fifth of the library was added after this comparison: most of its magnets, ordered alloys and semimetals, every crystal of over 24 atoms, and those with Pr, Nd or a noble gas. Eleven electron barriers with those metals, seven of them Cr's, were then 0.77 eV off, or 0.43 without Cr on BN, which was 2.2 eV too low. Three more were stopped unfinished.", "properties": {"electron barrier": {"bar": "missed, with an error in a change of substrate of 0.63 eV, against a bar of 0.40 and 1.31 for predicting no change", "least_change_taken_as_resolved": "0.65 eV"}, "hole barrier": {"bar": "missed, with an error in a change of substrate of 0.80 eV, against a bar of 0.40 and 1.71 for predicting no change", "least_change_taken_as_resolved": "0.8 eV"}}, "failed": {"a barrier's change between two metals on one substrate": "an error of 0.44 eV, against a bar of 0.40 and 0.38 for predicting no change", "work of separation": "an error in a change of 1.04 J/m², against a bar of 0.45 and 0.54 for predicting no change"}}, "known_limit": "Against measurements of liquid metals on crystals with a gap, this method's works of separation did worse than predicting no change. They are those of ideal, clean faces, and can be many times the measured ones, above all on diamond, SiC and nitrides.", "warnings": ["Only those faces of In₂O₃ that have small cells were tried, so it may have one of lower energy.", "Nothing tests how far the two crystals would react in time, or whether this interface could be grown. Other faces, endings or oxygen contents can give very different values."], "caution": "Some of these results are doubtful; see the notes after them.", "substrate": {"formula": "In2O3", "space_group": "Ia-3", "lattice_lengths_A": [10.15, 10.15, 10.15], "face": "(110)", "cells_in_the_ending": 1, "outer_planes_before_relaxing": "InO₃, In₃O₂ at 0.4 Å, O at 0.6 Å, In₃O₃ at 2.0 Å", "on_the_relaxed_bare_face": "each element's outermost atom lies at a depth of 0.0 Å for O and 0.3 Å for In", "hse06_gap_eV": 2.6, "r2scan_rvv10_gap_without_spin_orbit_coupling_eV": 1.61, "spin_orbit_coupling_included": true, "bare_ionisation_energy_eV": 7.15, "bare_electron_affinity_eV": 4.54}, "film": {"formula": "ThN", "space_group": "Fm-3m", "lattice_lengths_A": [5.16, 5.16, 5.16], "face": "(110)", "cells_in_the_ending": 1, "outer_planes_before_relaxing": "ThN, ThN at 1.8 Å", "on_the_relaxed_bare_face": "each element's outermost atom lies at a depth of 0.0 Å for Th and 0.3 Å for N", "note": "The lattice lengths are the unstrained crystal's, and the bare levels the strained film's.", "bare_work_function_eV": 2.99}, "fit": "4 cells of ThN(110) on 1 of In₂O₃(110), with [1-11] along [1-1-1], in 72.9 Å² and 176 atoms; the film is strained by −1.7% and −1.7% in the plane and +1.7% along its normal", "values": {"electron_barrier_eV": -0.71, "hole_barrier_eV": 3.32, "work_of_separation_J_per_m2": 3.6, "shortest_distance_across_A": 2.16, "interface_dipole_eV": -0.84}, "standard_errors": {"electron_barrier_eV": 0.71, "hole_barrier_eV": 0.71, "interface_dipole_eV": 0.71}, "definitions": {"electron_barrier_eV": "The substrate's conduction edge less the Fermi level.", "hole_barrier_eV": "The Fermi level less the substrate's valence edge.", "work_of_separation_J_per_m2": "The energy to part the interface into two relaxed slabs, with the film still strained.", "shortest_distance_across_A": "The shortest distance between an atom of the substrate and one of the film.", "interface_dipole_eV": "How far joining raises the film's levels against the substrate's, from where a common vacuum level puts them.", "standard_errors": "Rough allowances for tied endings, a field in a slab, charge in r²SCAN's bands or a semimetal's gap on the k-mesh. They aren't statistical, and leave out the method's own error."}, "search": ["the learned potential PET-MAD, with D3's dispersion, relaxed 32 placings of 2 pairs of endings, and has a work of separation of 3.80 J/m² for this one", "In₂O₃ ends, before relaxing and in one cell of its face, in InO₃, In₃O₂ at 0.4 Å, O at 0.6 Å, In₃O₃ at 2.0 Å", "ThN ends, before relaxing and in one cell of its face, in ThN, ThN at 1.8 Å"], "other_endings": ["in the same DFT with In₂O₃ ending in In₃O₃, InO₃ at 0.4 Å, InO₃ at 1.8 Å, In₃O₂ at 2.1 Å, which ranks 0.23 J/m² behind: electron barrier −0.56 eV, hole barrier 3.16 eV, dipole −0.96 eV and work of separation 3.38 J/m², with a bare ionisation energy of 7.11 eV for In₂O₃ and N–In nearest across (its joined cell's furthest atom, of O, moved 1.11 Å; less sure, for charge in r²SCAN's own bands and a negative barrier)"], "bonding": "shortest distance across 2.16 Å (Th–O, the film's atom first); contacts within 1.17 times their covalent radii and 0.7 Å of both atoms' shortest: Th–O 13.7 per nm² at 2.16–2.61 Å", "structure": {"cell_A": [[8.79, 0.0, 0.0], [-2.93, 8.288, 0.0], [0.0, 0.0, 48.0]], "symbols": "In O O O In In O O O In O O In O In In O In O O In O O O In In O O O In O O In O In In O In O O In O O O In In O O O In O O In O In In O In O O In O O O In In O O O In O O In O In In O In O O In O O O In In O O O In O O In O In In O In O O In O O O In In O O O In O O In O In In O In O O Th N Th N Th N Th N Th N Th N Th N Th N Th N Th N Th N Th N Th N Th N Th N Th N Th N Th N Th N Th N Th N Th N Th N Th N Th N Th N Th N Th N", "substrate_atoms": 120, "positions_from_the_learned_potential_A": [[4.8, 3.09, 7.57], [0.32, 7.02, 7.34], [0.9, 1.31, 7.35], [5.42, 1.06, 7.45], [7.55, 1.3, 7.65], [1.69, 5.52, 7.62], [5.0, 7.52, 7.64], [6.85, 3.38, 7.6], [3.66, 4.84, 7.52], [-1.68, 7.5, 7.79], [0.86, 4.15, 8.93], [3.6, 2.32, 9.09], [4.21, 0.16, 8.97], [6.55, 5.87, 9.22], [1.47, 2.08, 9.27], [4.42, 6.23, 9.21], [2.29, 6.6, 9.36], [-1.25, 4.02, 9.52], [-0.66, 1.9, 9.65], [2.13, 0.01, 9.62], [1.68, 5.04, 10.85], [5.02, 7.53, 10.91], [5.0, 0.76, 10.91], [3.89, 4.95, 10.93], [4.2, 2.84, 11.12], [-1.66, 6.98, 11.08], [6.28, 3.26, 11.18], [1.97, 2.92, 11.24], [-0.42, 5.16, 11.23], [7.11, 1.17, 11.34], [-0.69, 8.17, 12.54], [1.97, 6.18, 12.61], [4.2, 6.35, 12.63], [-0.43, 2.22, 12.8], [-1.47, 4.14, 12.87], [4.4, 0.0, 12.87], [6.29, 6.06, 12.93], [1.66, 1.93, 13.11], [3.89, 2.11, 13.13], [6.55, 0.11, 13.19], [-1.27, 7.11, 14.42], [6.29, 3.13, 14.5], [3.89, 5.39, 14.5], [-0.43, 5.05, 14.56], [1.66, 5.46, 14.66], [7.52, 1.31, 14.66], [1.97, 3.35, 14.76], [0.85, 7.53, 14.82], [0.85, 0.76, 14.82], [4.2, 3.25, 14.9], [3.78, 8.29, 16.13], [-2.24, 6.44, 16.2], [7.13, 4.28, 16.21], [3.62, 1.74, 16.39], [4.4, 6.22, 16.45], [1.47, 2.07, 16.45], [-0.69, 2.41, 16.52], [1.66, 8.15, 16.7], [2.24, 5.99, 16.71], [5.01, 4.15, 16.78], [7.52, 0.9, 18.01], [2.08, 3.39, 18.09], [-0.85, 4.9, 18.09], [0.96, 0.79, 18.15], [-1.66, 6.97, 18.25], [4.2, 2.83, 18.25], [0.43, 7.38, 18.35], [4.9, 7.04, 18.41], [5.43, 1.02, 18.41], [1.27, 5.32, 18.49], [5.17, 4.03, 19.72], [7.83, 2.04, 19.78], [1.27, 2.21, 19.8], [2.5, 6.37, 19.98], [4.4, 0.0, 20.04], [-1.47, 4.14, 20.04], [3.36, 1.92, 20.11], [4.59, 6.08, 20.28], [-1.97, 6.25, 20.3], [0.69, 4.26, 20.37], [4.59, 2.97, 21.6], [0.43, 7.27, 21.67], [0.96, 1.24, 21.68], [5.43, 0.9, 21.74], [7.52, 1.31, 21.84], [1.66, 5.46, 21.84], [4.9, 7.49, 21.94], [6.71, 3.39, 22.0], [3.78, 4.9, 22.0], [-1.66, 7.39, 22.08], [0.85, 4.15, 23.39], [3.58, 2.25, 23.32], [4.19, 0.13, 23.36], [6.53, 5.93, 23.63], [1.45, 2.06, 23.59], [4.38, 6.23, 23.63], [2.23, 6.59, 23.74], [-1.28, 4.04, 23.82], [8.13, 1.8, 23.89], [2.09, 0.02, 24.0], [1.61, 5.06, 25.22], [4.97, 7.43, 25.52], [4.94, 0.79, 25.38], [3.77, 4.88, 25.2], [4.18, 2.84, 25.25], [-1.66, 7.05, 25.44], [6.25, 3.17, 25.32], [2.01, 2.8, 25.65], [-0.51, 5.19, 25.65], [7.08, 1.13, 25.55], [-0.82, 8.19, 27.13], [-0.23, 5.51, 28.5], [4.26, 5.96, 27.2], [8.06, 2.05, 27.24], [7.05, 4.13, 27.2], [1.45, 7.88, 27.16], [5.49, 7.76, 28.42], [1.36, 1.86, 27.41], [2.42, 3.3, 28.53], [5.28, 1.47, 28.29], [4.31, 2.94, 40.66], [5.96, 5.26, 40.37], [4.36, 6.1, 38.87], [2.9, 4.04, 39.0], [4.36, 3.01, 37.01], [5.83, 5.07, 37.01], [4.37, 6.11, 35.22], [2.9, 4.04, 35.22], [4.35, 3.01, 33.36], [5.86, 5.07, 33.46], [4.39, 6.16, 31.61], [2.92, 4.06, 31.49], [4.47, 3.15, 29.5], [5.79, 5.02, 30.22], [7.24, 0.86, 40.66], [0.1, 3.18, 40.37], [7.29, 4.03, 38.87], [5.83, 1.97, 39.0], [7.29, 0.94, 37.01], [-0.03, 3.0, 37.01], [7.3, 4.04, 35.22], [5.83, 1.97, 35.22], [7.29, 0.95, 33.39], [-0.0, 2.98, 33.42], [7.34, 4.02, 31.54], [5.74, 2.02, 31.47], [7.2, 0.93, 29.43], [-0.23, 2.74, 30.11], [1.38, 5.01, 40.66], [3.03, 7.33, 40.37], [1.43, 8.18, 38.87], [-0.03, 6.12, 39.0], [1.43, 5.08, 37.01], [2.9, 7.15, 37.01], [1.44, 8.18, 35.22], [-0.03, 6.11, 35.22], [1.45, 5.06, 33.38], [2.89, 7.17, 33.45], [1.39, 8.2, 31.52], [0.05, 6.06, 31.55], [1.62, 5.2, 29.5], [2.87, 7.12, 30.18], [-1.55, 7.08, 40.66], [3.03, 1.11, 40.37], [1.43, 1.96, 38.87], [5.83, 8.19, 39.0], [-1.5, 7.15, 37.01], [2.9, 0.93, 37.01], [1.44, 1.97, 35.22], [5.83, 8.18, 35.22], [-1.48, 7.15, 33.4], [2.88, 0.94, 33.42], [1.42, 1.94, 31.43], [5.82, 8.19, 31.62], [-1.52, 7.05, 29.44], [2.7, 0.64, 30.08]], "relaxed_positions_A": [[4.8, 3.09, 7.57], [0.32, 7.02, 7.34], [0.9, 1.31, 7.35], [5.42, 1.06, 7.45], [7.55, 1.3, 7.65], [1.69, 5.52, 7.62], [5.0, 7.52, 7.64], [6.85, 3.38, 7.6], [3.66, 4.84, 7.52], [-1.68, 7.5, 7.79], [0.86, 4.15, 8.93], [3.6, 2.32, 9.09], [4.21, 0.16, 8.97], [6.55, 5.87, 9.22], [1.47, 2.08, 9.27], [4.42, 6.23, 9.21], [2.29, 6.6, 9.36], [-1.25, 4.02, 9.52], [-0.66, 1.9, 9.65], [2.13, 0.01, 9.62], [1.68, 5.04, 10.85], [5.02, 7.53, 10.91], [5.0, 0.76, 10.91], [3.89, 4.95, 10.93], [4.2, 2.84, 11.12], [-1.66, 6.98, 11.08], [6.28, 3.26, 11.18], [1.97, 2.92, 11.24], [-0.42, 5.16, 11.23], [7.11, 1.17, 11.34], [-0.69, 8.17, 12.54], [1.97, 6.18, 12.61], [4.2, 6.35, 12.63], [-0.43, 2.22, 12.8], [-1.47, 4.14, 12.87], [4.4, 0.0, 12.87], [6.29, 6.06, 12.93], [1.66, 1.93, 13.11], [3.89, 2.11, 13.13], [6.55, 0.11, 13.19], [-1.27, 7.11, 14.42], [6.29, 3.13, 14.5], [3.89, 5.39, 14.5], [-0.43, 5.05, 14.56], [1.66, 5.46, 14.66], [7.52, 1.31, 14.66], [1.97, 3.35, 14.76], [0.85, 7.53, 14.82], [0.85, 0.76, 14.82], [4.2, 3.25, 14.9], [3.78, 8.29, 16.13], [-2.24, 6.44, 16.2], [7.13, 4.28, 16.21], [3.62, 1.74, 16.39], [4.4, 6.22, 16.45], [1.47, 2.07, 16.45], [-0.69, 2.41, 16.52], [1.66, 8.15, 16.7], [2.24, 5.99, 16.71], [5.01, 4.15, 16.78], [7.52, 0.9, 18.01], [2.08, 3.39, 18.09], [-0.85, 4.9, 18.09], [0.96, 0.79, 18.15], [-1.66, 6.97, 18.25], [4.2, 2.83, 18.25], [0.43, 7.38, 18.35], [4.9, 7.04, 18.41], [5.43, 1.02, 18.41], [1.27, 5.32, 18.49], [5.17, 4.03, 19.72], [7.83, 2.04, 19.78], [1.27, 2.21, 19.8], [2.5, 6.37, 19.98], [4.4, 0.0, 20.04], [-1.47, 4.14, 20.04], [3.36, 1.92, 20.11], [4.59, 6.08, 20.28], [-1.97, 6.25, 20.3], [0.69, 4.26, 20.37], [4.59, 2.97, 21.6], [0.43, 7.27, 21.67], [0.96, 1.24, 21.68], [5.43, 0.9, 21.74], [7.52, 1.31, 21.84], [1.66, 5.46, 21.84], [4.9, 7.49, 21.94], [6.71, 3.39, 22.0], [3.78, 4.9, 22.0], [-1.66, 7.39, 22.08], [0.86, 4.13, 23.35], [3.58, 2.25, 23.32], [4.19, 0.13, 23.37], [6.53, 5.93, 23.63], [1.45, 2.05, 23.61], [4.38, 6.24, 23.66], [2.22, 6.58, 23.73], [-1.27, 4.04, 23.83], [8.13, 1.8, 23.89], [2.09, 0.01, 24.0], [1.63, 5.03, 25.17], [4.96, 7.43, 25.53], [4.92, 0.78, 25.38], [3.76, 4.89, 25.22], [4.18, 2.84, 25.26], [-1.66, 7.04, 25.46], [6.25, 3.18, 25.32], [2.01, 2.79, 25.66], [-0.44, 5.19, 25.64], [7.06, 1.14, 25.57], [-0.85, 8.19, 27.14], [-0.28, 5.41, 28.55], [4.31, 5.94, 27.29], [8.02, 2.09, 27.25], [7.08, 4.18, 27.2], [1.43, 7.95, 27.22], [5.42, 7.68, 28.4], [1.32, 1.86, 27.43], [2.33, 3.25, 28.63], [5.25, 1.55, 28.21], [4.34, 2.98, 40.72], [5.99, 5.3, 40.43], [4.39, 6.15, 38.94], [2.93, 4.09, 39.07], [4.39, 3.06, 37.07], [5.86, 5.12, 37.07], [4.39, 6.16, 35.28], [2.93, 4.09, 35.28], [4.39, 3.06, 33.42], [5.91, 5.12, 33.41], [4.42, 6.2, 31.64], [2.93, 4.11, 31.47], [4.44, 3.19, 29.52], [5.78, 5.02, 30.19], [7.27, 0.91, 40.72], [0.13, 3.23, 40.43], [7.32, 4.08, 38.94], [5.86, 2.02, 39.07], [7.32, 0.98, 37.07], [-0.0, 3.05, 37.07], [7.32, 4.09, 35.28], [5.86, 2.02, 35.28], [7.3, 0.99, 33.44], [0.05, 3.01, 33.38], [7.36, 4.05, 31.54], [5.71, 2.07, 31.39], [7.15, 0.94, 29.4], [-0.29, 2.67, 30.11], [1.41, 5.06, 40.72], [3.06, 7.38, 40.43], [1.46, 8.22, 38.94], [-0.0, 6.16, 39.07], [1.46, 5.13, 37.07], [2.93, 7.2, 37.07], [1.46, 8.23, 35.28], [-0.0, 6.16, 35.28], [1.48, 5.11, 33.42], [2.9, 7.23, 33.42], [1.4, 8.25, 31.58], [0.09, 6.08, 31.53], [1.64, 5.26, 29.51], [2.86, 7.17, 30.18], [-1.52, 7.13, 40.72], [3.06, 1.16, 40.43], [1.46, 2.01, 38.94], [5.86, 8.24, 39.07], [-1.47, 7.2, 37.07], [2.93, 0.98, 37.07], [1.46, 2.02, 35.28], [5.86, 8.23, 35.28], [-1.46, 7.18, 33.44], [2.85, 1.02, 33.39], [1.44, 1.99, 31.4], [5.87, 8.2, 31.62], [-1.51, 7.07, 29.42], [2.71, 0.62, 30.05]], "largest_force_eV_per_A": 0.037}, "notes_on_the_results": {"warnings": ["The Fermi level has reached r²SCAN's own conduction band, whose carriers hold it back, so the barriers are less sure. The edges are read just behind the relaxed atoms.", "A negative barrier's size isn't reliable, since the edges were corrected after the charge had settled, and the k-mesh misses the band's extremum. It means that there is little or no barrier, and that the other is about the gap.", "The joined cell has rearranged, moving an atom of O in In₂O₃ by 2.9 Å, and another search could end elsewhere.", "The crystals have begun to react or mix, and the values include that. These atoms have lost at least half of their shortest bonds to their own crystal, and are bonded to the other: 4 O of In₂O₃ (from In to Th)."]}, "run_times": ["structure search with the learned potential PET-MAD and D3 (176 atoms): 621 s on 16 vCPUs (AMD EPYC).", "r²SCAN+rVV10 potentials and edges of a bulk crystal in our DFT code (40 atoms): 42 s on 16 vCPUs (Intel Xeon).", "HSE06 band edges of a bulk crystal in our DFT code (40 atoms): 15 s on 60 vCPUs (AMD EPYC).", "r²SCAN+rVV10 relaxation of a slab in our DFT code, 3 runs (120 to 176 atoms): 74 to 553 s each on 16 vCPUs (Intel Xeon).", "r²SCAN+rVV10 single point of a slab in our DFT code, 3 runs (120 to 176 atoms): 135 to 448 s each on 16 vCPUs (Intel Xeon).", "r²SCAN+rVV10 relaxation of a slab in our DFT code, 2 runs (56 to 176 atoms): 202 to 2,965 s each on 16 vCPUs (Intel Xeon).", "r²SCAN+rVV10 single point of a slab in our DFT code, 2 runs (56 to 176 atoms): 213 to 3,148 s each on 16 vCPUs (Intel Xeon)."]}